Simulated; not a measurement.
{"property": "local vibrational modes of a defect", "host": "zinc-blende GaAs", "formula": "GaAs", "defect": "N on a site of As paired with Sn on a site of Ga", "symbol": "N_As–Sn_Ga", "charge": "0", "space_group_of_the_host": "F-43m", "series": ["Local modes of N on a site of As paired with another defect, in zinc-blende GaAs", "Local modes of N_As–Sn_Ga in zinc-blende GaAs, by charge", "Local modes of N_As–Sn_Ga(0) across hosts"], "method": "Every value is calculated by DFT, and not measured, in the plane-wave PAW program VASP 6.6.1, and is in the meta-GGA r²SCAN unless it's under another method's name. The cell has 64 sites, on the lattice of r²SCAN in our DFT code, with a shifted 2×2×2 k-mesh, a cutoff of 500 eV and the PAW files As_GW, Ga_d_GW, N_GW_new and Sn_d. Each run began with a rough one in PBEsol. The form and spin that it starts from were the lowest at this charge in HSE06, in a search of many sites, shapes and spins in our DFT code, on an earlier build, in which this charge is stable for some Fermi levels. That leaves out states whose carrier spreads into the host's bands. Such a search misses a lower form in about 4% of cases. r²SCAN relaxed that start, and moved the light atom (N#1) by ±0.02 Å along three axes. The other force constants began as the perfect supercell's in r²SCAN, with guessed springs for new bonds. Those that a local mode needs were then calculated, by further moves along it, until at least 95% of it lay along calculated moves. That analysis is by our own code. To compare methods, r²SCAN, the screened hybrid HSE06 and the GGAs PBEsol and RPBE were each set to relax the defect in a cell of 64 sites with one k-point, and to move it there along the highest of those modes, up to three (only the highest of a degenerate set), allowing for a small change in their shape. All keep that one lattice. Each method's own would change its values. There is no dispersion term, spin–orbit coupling, temperature or zero-point expansion of the lattice.", "lab_check": "For modes of heavier atoms, r²SCAN passed a check against 45 measured lines in semiconductors, with none in an oxide. It found no mode for one. Its harmonic values of the rest were 2.0% off on average and 9% at worst, and its changes between defects in one host were 8% off, with the right sign in 269 of the 270 that were over 3%. HSE06 was about 2% off, and PBEsol and RPBE 3 to 4% too low. Over both H and heavier atoms, 45 isotope shifts were 4.6% off. Most of the measured lines were read in abstracts, reviews and tables, and no mode in a gap of the host's bands was among them.", "known_error": "No larger cell was tried in this host. In silicon, a cell of this size with this k-mesh mostly gave wavenumbers up to 3% lower than one of 216 sites, and another structure for H beside Pt or Ag. Harder PAW files at 950 eV changed 115 defects' modes by 0.5% on average and 7% at most. Moving every atom changed three defects' by at most 0.2%. A mode near a band's edge can count as local in one cell and not in another, and one can be missed if it's weakly localised, above all in a gap, or if it lies mostly on a displaced neighbour. Under 1,000 cm⁻¹ HSE06's values, which come from its forces, are now and then rough. ", "definitions": "A local mode here lies outside the perfect crystal's phonon bands (over 1% above their top, or in a gap and 2.5% clear of them), and has at least 30% of its kinetic energy on the light atoms and their neighbours. The defect's other atoms may have modes of their own, which are given apart, and only where they were calculated and lie over 2% above the bands. The point group is that of the atoms within about 3 Å of the defect, to 0.05 Å. Modes that it makes degenerate are given as one, at their mean, since the cell's shape and its k-points can split them, and can lower the point group too. Wavenumbers are harmonic unless they're called anharmonic, and are for each element's commonest isotope. Whether a mode shows in infrared absorption or Raman scattering isn't calculated. A light atom's force constants and own wavenumbers are with every other atom held, along its three principal axes, and aren't lines of a spectrum. Its quartiles are those of the wavenumbers among which its kinetic energy along that axis is shared once all atoms move. Inside the host's bands these are rough, since they rest mostly on the perfect crystal's force constants, and are no sharp lines. A small v is a vacancy.", "notes": ["In the search this charge was stable over less than 0.15 eV of Fermi levels in HSE06, so it may not occur in equilibrium."], "structure_in_r²SCAN": {"shape": "One N lies on a 4-fold site of As, with 3 Ga at 2.03 Å and 1 Sn at 2.38 Å. One Sn lies 0.37 Å from a 4-fold site of Ga, with 1 N at 2.38 Å and 3 As at 2.68 Å. Those two atoms are 2.38 Å apart.", "point_group": "C3v", "atoms_Å": {"N#1": "0.000 0.000 0.000", "Ga#2": "1.100 -1.100 1.308", "Ga#3": "-1.309 -1.101 -1.101", "Ga#4": "1.101 1.309 -1.100", "Sn#5": "-1.375 1.375 1.373"}, "largest_force_left_eV/Å": 0.009}, "electrons_in_r²SCAN": {"net_spin_μB": 1, "moments_in_the_atoms'_spheres_μB": {"N#1": 0.18, "Sn#5": 0.13}, "least_gap_within_one_spin_at_the_k_point_eV": 0.41, "energies_of_other_net_spins_above_it_unrelaxed_with_64_sites_and_one_k_point_eV": {"3 μB": 1.76}}, "top_of_the_host's_phonon_bands_in_r²SCAN": "285 cm⁻¹, from the force constants of a perfect cell of 216 sites. Those lack the long-range field of the longest longitudinal optical waves, which may lie higher, or in a gap. Without that field a gap among the optical bands can also close, and a mode in it then isn't listed.", "local_modes": [{"r²SCAN_wavenumber_cm⁻¹": 476, "degeneracy": 2, "split_in_this_cell_into_cm⁻¹": [476, 475], "lies": "67% above the host's phonon bands", "shares_of_its_kinetic_energy": {"N#1": 0.92, "Ga#2": 0.02, "Ga#3": 0.02, "Ga#4": 0.02}, "isotopes_in_r²SCAN": [{"change": "¹⁵N in place of ¹⁴N at N#1", "wavenumber_cm⁻¹": 461, "shift_cm⁻¹": -14.8}], "by_method_with_64_sites_and_one_k_point_cm⁻¹": {"r²SCAN": 462, "HSE06": 471, "PBEsol": 443, "RPBE": 447}, "methods'_range_as_%_of_their_mean": 6.3}, {"r²SCAN_wavenumber_cm⁻¹": 297, "degeneracy": 1, "lies": "4% above the host's phonon bands, but so near them that the longest longitudinal optical waves, which the cell lacks, may reach it", "shares_of_its_kinetic_energy": {"N#1": 0.64, "Ga#3": 0.05, "Ga#2": 0.05, "Ga#4": 0.05}, "moves_for_a_longest_of_1": {"N#1": "0.58 -0.58 -0.58", "Ga#2": "-0.08 0.08 0.05", "Ga#3": "-0.05 0.08 0.08", "Ga#4": "-0.08 0.05 0.08"}, "changes_of_bonds_with_those_moves": {"N#1–Ga#2": -0.31, "N#1–Ga#4": -0.31, "N#1–Ga#3": -0.31, "N#1–Sn#5": 1.02}, "direction_of_N#1's_move": "0° from a ⟨111⟩ direction", "isotopes_in_r²SCAN": [{"change": "¹⁵N in place of ¹⁴N at N#1", "wavenumber_cm⁻¹": 291, "shift_cm⁻¹": -6.0}], "note": "In a cell of 64 sites with one k-point it changed its shape, or by over 6%, so its value is less sure, and the methods aren't compared on it."}], "light_atoms_in_r²SCAN": [{"atom": "N#1", "neighbours_Å": {"Ga#2": 2.033, "Ga#4": 2.034, "Ga#3": 2.034, "Sn#5": 2.38}, "principal_axes": [{"axis": "-0.47 0.34 -0.81", "force_constant_eV/Å²": 10.9, "own_wavenumber_cm⁻¹": 459, "quartiles_cm⁻¹": [480, 480, 480]}, {"axis": "0.67 0.74 -0.08", "force_constant_eV/Å²": 10.8, "own_wavenumber_cm⁻¹": 458, "quartiles_cm⁻¹": [480, 480, 480]}, {"axis": "0.58 -0.58 -0.58", "force_constant_eV/Å²": 3.78, "own_wavenumber_cm⁻¹": 271, "quartiles_cm⁻¹": [250, 300, 300]}]}], "bonds_by_method_with_64_sites_and_one_k_point_Å": {"mean from N#1 to Ga#2, Ga#4 and Ga#3": {"r²SCAN": 2.04, "HSE06": 2.032, "PBEsol": 2.045, "RPBE": 2.053}}, "host_crystal": {"primitive_cell_Å": ["2.8340 -2.8341 0.0000", "-2.8340 0.0000 -2.8340", "2.8340 2.8341 0.0000"], "supercell_matrices": {"64 sites": [[2, 4, 2], [2, 0, 2], [2, 0, -2]]}}, "run_times": ["r²SCAN relaxation, force constants and local modes, in VASP, in the small cell, on a 2×2×2 k-mesh (64 atoms): 5,313 s on 32 vCPUs (Intel Xeon).", "r²SCAN relaxation and displacements, in VASP, in the small cell (64 atoms): 1,316 s on 32 vCPUs (AMD EPYC).", "HSE06 relaxation and displacements, in VASP, in the small cell (64 atoms): 4,216 s on 32 vCPUs (AMD EPYC).", "PBEsol relaxation and displacements, in VASP, in the small cell (64 atoms): 653 s on 32 vCPUs (AMD EPYC).", "RPBE relaxation and displacements, in VASP, in the small cell (64 atoms): 1,263 s on 32 vCPUs (AMD EPYC).", "r²SCAN single point at another spin, in VASP, in the small cell (64 atoms): 185 s on 32 vCPUs (AMD EPYC)."]}